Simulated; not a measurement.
{"film": "amorphous In–Ga–Zn oxide (In:Ga:Zn = 4:2:3)", "defect": "an oxygen vacancy", "series": "Oxygen vacancies in amorphous In–Ga–Zn oxide (In:Ga:Zn = 4:2:3), from site to site", "method": "Plane-wave PAW DFT in our DFT code, at the one k-point (¼, ¼, ¼) and at the film's own fixed lattice. r²SCAN found the structures, with the middle of a smooth cutoff at 330 eV in the searches and then at 540 eV. HSE06, DD-PBE0 and HISS are single points at those structures, at 510 eV. DD-PBE0 has 1/ε∞ = 0.267 of exact exchange, by the film's calculated ε∞, and HISS is a double range-separated hybrid. An even number of electrons was relaxed without spin, and then tested for a lower magnetic state in r²SCAN, but in the hybrids only at saddles with a narrow gap. \"HSE06, relaxed\" is no single point, but has each structure converged again in HSE06. At each charge DFT relaxed starting structures about the site, and for a full shell that stayed there a learned potential proposed more. The lowest form at the site was taken, which needn't be the lowest in the cell. Where hops were searched, it then settled, step by step, into any lower minimum that it reaches with its electrons kept, either over less than 0.2 eV or, if that minimum is no hop away, by a way no higher than its lowest hop. Values are for the settled form unless they say otherwise. A vacancy lies at that O site of the perfect film which is left over when all O are matched to those by the least movement, so it can move while trapped electrons stay on some of the same metals. An ionised one often settles at another site, and its main level then includes that move. Annealing, which wasn't done, would let an ionised one find lower sites and the glass close up further about it, and so raise its levels. A hop moves an O or H by over 1.5 Å to another site, or changes what an H is bonded to. It keeps any trapped electrons at every minimum and saddle on its way, and in r²SCAN has a barrier back of at least 0.15 eV. Its barrier is r²SCAN's highest saddle over the start, with no zero-point energy or correction for images. Where it has several, those within 0.1 eV of that one were tested too, and some lower ones, as where its prefactor is large. Its rate adds the waiting time over any of them that lengthens the wait by a quarter or more in some method. An untested one may still be the slowest. A rate is along that one way, and counts no time in any minimum but the start. A hop's end may fall further. A single hop may be undone, so these aren't the activation energies of diffusion. Climbing-image nudged elastic bands (NEBs) ran towards the likeliest neighbouring minima. A saddle was sought at each hump, and any that converged was relaxed down both sides, until saddles, or NEBs with no hump, joined the two ends, or a few rounds had run. The lowest hops found are given, with each sort of end in turn. Rates are from harmonic transition-state theory with quantum modes and no thermal expansion, times Skodje and Truhlar's tunnelling factor for a parabolic barrier. A prefactor is one saddle's rate divided by exp(−barrier/kT), so it includes the zero-point energy, which the barrier leaves out. Every method's rate has r²SCAN's prefactor, in which any other mode within 15 cm⁻¹ of zero counts as 15. The modes are the whole cell's, at the lower cutoff. Structures and charges are r²SCAN's. In, Ga and Zn count as bonded to O within 2.65, 2.35 and 2.5 Å, and to H within 2.45, 2.2 and 2.25. A bond to O is broken or made if it passes that by 0.15 Å on both sides. Coordinates are in Å from the O, the vacant site, the H or the middle of two H.", "film's_making": "The film is modelled by 6 cubic, periodic and stoichiometric cells of 168 atoms, with no surface and no hydrogen of their own. A learned potential cooled each from a melt, at 10 K/ps from 1,900 to 700 K, at no pressure. 2 more of this film's cells were dropped for beginning to crystallise. r²SCAN relaxed the cells to zero pressure, though a cube keeps a shear stress of about 1 GPa, and aged them: it put a vacancy (neutral, and +2) or a proton at each O, or a hydride beside each metal atom, relaxed, undid that and relaxed again, and kept any form that was over 0.04 eV lower with no O–O or metal–metal bond. A wider search can still find lower ones. A sputtered or ALD film isn't made so, and its structure may differ.", "known_errors": "At 34 sites r²SCAN's search was repeated with twice the effort and another seed. Of their 50 lowest barriers, 37 stayed within 0.05 eV. The rest moved by a median of 24%, and three several-fold, mostly as the defect began in another form. At the full cutoff and with opposite finite differences, 12 hops' r²SCAN prefactors moved by 0.08 of a decade (root mean square; 20%), but the harmonic approximation itself wasn't tested. Converged again in cells eight times as large, in r²SCAN at the lower cutoff, 61 barriers moved by 0.10 eV (root mean square; 12% of their mean), and most where the defect rearranges the film widely. Nine more had saddles whose filled level lay over r²SCAN's conduction edge or within 0.3 eV of it, and at least four of those ionised. Even with their electrons kept at the defect, the nine fell by 25% on average (17% in HSE06 at those structures), and two by over 75%. At the same structures, 31 r²SCAN barriers differed in VASP by 0.05 eV (root mean square; 6%). Against the RPA at the same structures, 36 barriers of defects with H were on average 12% lower in r²SCAN, and 7 to 8% in HSE06 and DD-PBE0, while HISS's scattered by 12%. For 24 of bare vacancies, the root mean square difference was 5% in HSE06 and DD-PBE0, 10% in r²SCAN and 14% in HISS. ", "lab_check": "We found no measured barrier or rate that is known to be this defect's, so these values are unchecked. Models of films' anneals and transistors' drift that were built on like calculations have missed their tests against measurements.", "cell": {"atoms": "In32 Ga16 Zn24 O96", "side_Å": 12.83, "film's_density_g/cm³": 6.04}, "site": "cell 1, site 167 (In2Ga), an O that was chosen at random, apart from its cell's others", "charges": [{"charge": "+2", "start": {"vacant_O_site_in_the_perfect_film,_which_isn't_the_chosen_one": {"its_metals_(and_how_many_O_each_has)": "Ga at 1.91 Å (5 O), In at 2.11 Å (5 O), Zn at 2.20 Å (5 O), In at 2.26 Å (6 O)", "Bader_charge_e": -1.31, "electron's_potential_energy_over_the_mean_at_O_eV": 0.1}}, "search": "31 relaxations at neighbouring places, 65 NEBs and 67 saddles", "hops": [{"hop": "the vacancy moves", "saddles_on_the_way": 2, "film's_change": {"furthest_move": "O by 2.75 Å", "move_over_0.5_Å": "3 O and 1 Zn", "bonds_broken": "2 In–O, 1 Ga–O and 2 Zn–O", "bonds_made": "2 In–O, 2 Ga–O and 1 Zn–O"}, "saddle": {"its_unstable_mode_moves_most": "O", "moving_O's_metals": "In at 1.99 Å (4 O), In at 2.28 Å (6 O), In at 2.30 Å (6 O), Zn at 2.49 Å (5 O)", "atoms_within_3.5_Å_of_the_moving_O_xyz": "O 0.00 0.00 0.00; In 1.73 0.18 -0.96; In -2.07 -0.10 -0.96; In -1.10 -0.57 1.94; Zn 0.26 -2.47 -0.17; O -1.73 -1.85 0.34; O -2.38 0.92 0.94; Ga 0.41 2.27 1.64; O 2.18 -1.81 -0.37; O 0.93 2.88 -0.10; O -0.13 1.00 2.89; O 0.49 -2.01 2.52; O -2.02 1.83 -1.81; Zn 2.38 -1.59 1.63; Zn -1.98 2.83 0.17", "imaginary_wavenumber_cm⁻¹": 113}, "end": {"metals_about_the_emptied_site": "In2Zn2"}, "end_over_the_start_eV": {"r²SCAN": -0.21, "HSE06": -0.12, "DD-PBE0": -0.11, "HISS": 0.01, "HSE06, relaxed": -0.13}, "barrier_eV": {"r²SCAN": 0.45, "HSE06": 0.5, "DD-PBE0": 0.51, "HISS": 0.6, "HSE06, relaxed": 0.5}, "barrier's_range_across_methods": {"eV": 0.15, "percent_of_their_mean": 29}, "zero-point_change_eV": -0.05, "rates": {"100 °C": {"prefactor_THz": 15.0, "log10_of_the_rate_per_second": {"r²SCAN": 7.1, "HSE06": 6.4, "DD-PBE0": 6.3, "HISS": 5.1, "HSE06, relaxed": 6.4}, "range_in_decades": 2.0}, "250 °C": {"prefactor_THz": 13.0, "log10_of_the_rate_per_second": {"r²SCAN": 8.7, "HSE06": 8.3, "DD-PBE0": 8.2, "HISS": 7.3, "HSE06, relaxed": 8.3}, "range_in_decades": 1.4}, "400 °C": {"prefactor_THz": 12.0, "log10_of_the_rate_per_second": {"r²SCAN": 9.7, "HSE06": 9.3, "DD-PBE0": 9.2, "HISS": 8.6, "HSE06, relaxed": 9.3}, "range_in_decades": 1.1}}}, {"hop": "the vacancy moves", "saddles_on_the_way": 1, "film's_change": {"furthest_move": "O by 3.02 Å", "move_over_0.5_Å": "4 O and 2 Zn", "bonds_broken": "3 In–O, 1 Ga–O and 3 Zn–O", "bonds_made": "2 In–O, 2 Ga–O and 1 Zn–O"}, "saddle": {"its_unstable_mode_moves_most": "O", "moving_O's_metals": "Ga at 1.94 Å (5 O), Zn at 2.12 Å (5 O), In at 2.17 Å (5 O), In at 2.29 Å (6 O)", "atoms_within_3.5_Å_of_the_moving_O_xyz": "O 0.00 0.00 0.00; Ga 1.19 1.15 1.02; Zn -0.83 1.87 -0.57; In -0.13 -1.57 1.49; In -1.10 -1.12 -1.67; O 0.64 0.10 2.53; O 1.89 1.61 -0.89; O -1.03 -2.56 -0.12; O -1.09 0.85 -2.47; O -0.07 2.53 1.30; In 2.34 -0.51 -1.56; O 0.88 -1.81 -2.07; O -2.81 1.79 -0.46", "imaginary_wavenumber_cm⁻¹": 102}, "end": {"metals_about_the_emptied_site": "In3Zn"}, "end_over_the_start_eV": {"r²SCAN": -0.28, "HSE06": -0.32, "DD-PBE0": -0.32, "HISS": -0.39, "HSE06, relaxed": -0.32}, "barrier_eV": {"r²SCAN": 0.47, "HSE06": 0.51, "DD-PBE0": 0.52, "HISS": 0.6, "HSE06, relaxed": 0.52}, "barrier's_range_across_methods": {"eV": 0.13, "percent_of_their_mean": 25}, "zero-point_change_eV": -0.03, "rates": {"100 °C": {"prefactor_THz": 15.0, "log10_of_the_rate_per_second": {"r²SCAN": 6.9, "HSE06": 6.3, "DD-PBE0": 6.1, "HISS": 5.1, "HSE06, relaxed": 6.2}, "range_in_decades": 1.8}, "250 °C": {"prefactor_THz": 13.0, "log10_of_the_rate_per_second": {"r²SCAN": 8.6, "HSE06": 8.2, "DD-PBE0": 8.1, "HISS": 7.4, "HSE06, relaxed": 8.2}, "range_in_decades": 1.3}, "400 °C": {"prefactor_THz": 13.0, "log10_of_the_rate_per_second": {"r²SCAN": 9.6, "HSE06": 9.3, "DD-PBE0": 9.2, "HISS": 8.6, "HSE06, relaxed": 9.2}, "range_in_decades": 1.0}}}, {"hop": "the vacancy moves", "saddles_on_the_way": 4, "at_the_highest": "a rearrangement on the way", "film's_change": {"furthest_move": "O by 2.74 Å", "move_over_0.5_Å": "5 O and 3 Zn", "bonds_broken": "2 In–O, 1 Ga–O and 5 Zn–O", "bonds_made": "3 In–O, 2 Ga–O and 3 Zn–O"}, "saddle": {"its_unstable_mode_moves_most": "O", "moving_O's_metals": "Zn at 2.01 Å (4 O), In at 2.14 Å (5 O), In at 2.19 Å (6 O)", "atoms_within_3.5_Å_of_the_moving_O_xyz": "O 0.00 0.00 0.00; Zn -1.64 0.96 -0.65; In 0.17 0.02 2.13; In 1.17 0.21 -1.83; Ga -1.26 -1.84 -1.68; O -0.64 1.61 -2.19; Zn -0.11 2.92 0.83; O 2.27 -0.12 2.05; O -2.62 -0.55 -1.49; O 2.63 1.48 -1.09; O -0.35 -0.87 -3.10; O -0.95 -1.72 2.62; O -1.82 -2.72 -0.11; O -0.79 2.21 2.45; O 2.71 -1.48 -1.41; O -2.96 0.03 1.82; O -2.42 2.51 0.15", "imaginary_wavenumber_cm⁻¹": 64}, "end": {"metals_about_the_emptied_site": "In2Zn2"}, "end_over_the_start_eV": {"r²SCAN": 0.47, "HSE06": 0.67, "DD-PBE0": 0.7, "HISS": 0.89, "HSE06, relaxed": 0.65}, "barrier_eV": {"r²SCAN": 0.78, "HSE06": 1.0, "DD-PBE0": 1.03, "HISS": 1.23, "HSE06, relaxed": 1.01}, "barrier's_range_across_methods": {"eV": 0.45, "percent_of_their_mean": 44}, "zero-point_change_eV": -0.07, "other_saddles_that_slow_it": [{"over_r²SCAN's_highest_eV": {"r²SCAN": -0.05, "HSE06": -0.16, "DD-PBE0": -0.18, "HISS": -0.3}, "imaginary_wavenumber_cm⁻¹": 83, "zero-point_change_eV": -0.02, "prefactor_THz": {"100 °C": 5.8, "250 °C": 5.5, "400 °C": 5.4}}], "rates": {"100 °C": {"prefactor_THz": 120.0, "log10_of_the_rate_per_second": {"r²SCAN": 2.8, "HSE06": 0.6, "DD-PBE0": 0.2, "HISS": -2.6, "HSE06, relaxed": 0.3}, "range_in_decades": 5.3}, "250 °C": {"prefactor_THz": 92.0, "log10_of_the_rate_per_second": {"r²SCAN": 5.6, "HSE06": 4.2, "DD-PBE0": 4.0, "HISS": 2.1, "HSE06, relaxed": 4.0}, "range_in_decades": 3.5}, "400 °C": {"prefactor_THz": 81.0, "log10_of_the_rate_per_second": {"r²SCAN": 7.2, "HSE06": 6.1, "DD-PBE0": 6.0, "HISS": 4.6, "HSE06, relaxed": 6.0}, "range_in_decades": 2.5}}, "notes": ["Its rates count the other saddle given too, while the barrier and the prefactor beside them are those of r²SCAN's highest alone. A height over it is from single points at both saddles, as the search left them, with spin tested only at a narrow gap. Relaxed HSE06 takes HSE06's."]}], "notes": ["It also shifts to and from a neighbouring place, over less than 0.2 eV and with too low a barrier back to count as a hop."]}, {"charge": "0", "start": {"vacant_O_site_in_the_perfect_film": {"its_metals_(and_how_many_O_each_has)": "Ga at 1.84 Å (4 O), In at 2.08 Å (5 O), In at 2.09 Å (6 O)", "Bader_charge_e": -1.3, "electron's_potential_energy_over_the_mean_at_O_eV": -0.24}, "trapped_electrons": {"of_the_highest_filled_level": "In with 5 O has 13% (and gains 0.50 e), Ga with 3 O has 12% (and gains 0.49 e), In with 5 O has 8% (and gains 0.27 e)", "closest_of_those_metals": "In–Ga at 2.90 Å, against 3.45 in the perfect film"}}, "search": "15 relaxations at neighbouring places, 15 NEBs and 13 saddles", "ionising": "It can give electrons to the conduction band. In r²SCAN the lowest such way found has its top 0.41 eV over the start. That is only an upper bound, and has no rate, since the band lies well over its true edge at this k-point. That way is lower than any hop that was found at this charge, so in r²SCAN it would probably ionise first.", "hops": [{"hop": "the vacancy moves", "saddles_on_the_way": 1, "film's_change": {"furthest_move": "O by 2.91 Å", "move_over_0.5_Å": "1 O, 1 Zn and 1 In", "bonds_broken": "1 In–O and 2 Zn–O", "bonds_made": "3 In–O, 1 Ga–O and 1 Zn–O"}, "saddle": {"its_unstable_mode_moves_most": "O", "moving_O's_metals": "Zn at 2.04 Å (4 O), In at 2.05 Å (6 O), In at 2.07 Å (6 O)", "atoms_within_3.5_Å_of_the_moving_O_xyz": "O 0.00 0.00 0.00; Zn -1.25 1.31 0.94; In -0.32 -1.18 -1.65; In 1.66 0.21 1.22; O 0.60 2.16 1.37; O -1.13 -2.62 -0.29; In -1.26 -1.27 2.28; O -2.16 0.22 -1.98; O 0.94 -1.30 2.56; O 0.09 2.17 -2.32; O -1.67 2.70 -0.37; O 1.41 -2.63 -1.30; In 0.47 3.20 -0.51; O 3.08 1.37 -0.32", "imaginary_wavenumber_cm⁻¹": 118}, "end": {"trapped_electrons": {"of_the_highest_filled_level": "In with 3 O has 24% (and gains 0.75 e), Zn with 3 O has 14% (and gains 0.28 e)", "closest_of_those_metals": "In–Zn at 2.68 Å, against 3.13 in the perfect film"}, "metals_about_the_emptied_site": "In2Zn2"}, "end_over_the_start_eV": {"r²SCAN": -0.81, "HSE06": -0.82, "DD-PBE0": -0.83, "HISS": -0.85, "HSE06, relaxed": -0.82}, "barrier_eV": {"r²SCAN": 1.07, "HSE06": 1.4, "DD-PBE0": 1.54, "HISS": 1.91, "HSE06, relaxed": 1.42}, "barrier's_range_across_methods": {"eV": 0.85, "percent_of_their_mean": 58}, "zero-point_change_eV": -0.06, "rates": {"100 °C": {"prefactor_THz": 140.0, "log10_of_the_rate_per_second": {"DD-PBE0": -6.6}}, "250 °C": {"prefactor_THz": 110.0, "log10_of_the_rate_per_second": {"DD-PBE0": -0.7}}, "400 °C": {"prefactor_THz": 110.0, "log10_of_the_rate_per_second": {"DD-PBE0": 2.5}}}, "notes": ["At the saddle, in r²SCAN, HSE06, HISS and relaxed HSE06, the highest filled level lies over the conduction edge or within 0.3 eV of it, so in a larger cell the band may take its electrons.", "At the saddle, in HISS, two electrons are unpaired, though the structure was found without spin.", "At the saddle, the program warns of gap_may_close in HISS and relaxed HSE06."]}]}], "note_on_the_runs": "A run of rough relaxations has up to four, with the time of all and the steps of the longest.", "run_times": ["rough r²SCAN relaxations of a search, in our DFT code, 15 runs (167 atoms): 130 to 478 s each on 8 vCPUs (AMD EPYC).", "rough r²SCAN bands, with their saddles and descents, in our DFT code, 80 runs (167 atoms): 102 to 1,266 s each on 8 vCPUs (AMD EPYC).", "r²SCAN saddle search and single point, in our DFT code, 5 runs (167 atoms): 214 to 401 s each on 8 vCPUs (AMD EPYC).", "single points in HSE06, DD-PBE0, HISS, with the search for lower states, in our DFT code, 8 runs (167 atoms): 41 to 242 s each on one H200.", "HSE06 saddle search and single point, in our DFT code, 4 runs (167 atoms): 27 to 39 s each on one H200.", "r²SCAN relaxation and single point, in our DFT code, 4 runs (167 atoms): 193 to 251 s each on 8 vCPUs (AMD EPYC).", "HSE06 relaxation and single point, in our DFT code, 4 runs (167 atoms): 20 to 25 s each on one H200.", "the whole cell's rough r²SCAN force constants, by finite differences, in our DFT code, 6 runs (167 atoms): 163 to 192 s each on one H200.", "the whole cell's rough r²SCAN force constants, by finite differences, in our DFT code, 2 runs (167 atoms): 176 to 179 s each on one H100.", "single points in r²SCAN, HSE06, DD-PBE0, HISS, with the search for lower states, in our DFT code, 3 runs (167 atoms): 41 to 68 s each on one H100."]}